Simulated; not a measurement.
{"formula": "La2RhIrGe2", "space_group": "Pmc2_1", "property": "Bader charges", "method": {"name": "r²SCAN, with Bader's analysis of the density", "program": "our DFT code", "known_error": "In our tests on over 100 crystals, our DFT code's and VASP's mean charges of an element differed by 0.01 e in the median, and by about 0.3 e at most, in perchlorates, where our DFT code's match a calculation with all the electrons."}, "notes": ["A Bader charge is not an oxidation state: in a salt it's usually smaller, and in an alloy it also counts how the atoms share the space.", "Our own script averages the atoms' charges, and gives any maximum of the density on a bond between two like atoms of a non-metal or metalloid to those atoms.", "Electrons between the atoms, as in an electride, count as an atom's unless the density has a maximum there.", "The values leave out spin–orbit coupling."], "values": {"mean_charges_e": {"La": 1.43, "Rh": -0.98, "Ir": -1.32, "Ge": -0.28}, "mean_basin_volumes_Å3": {"La": 20.9, "Rh": 21.6, "Ir": 24.1, "Ge": 18.5}}, "structure": {"cell": {"a": 4.58, "b": 7.372, "c": 7.378}, "sites": [["La", "2a", 0, 0.0637, 0], ["La", "2b", 0.5, 0.4429, 0.055], ["Rh", "2a", 0, 0.3404, 0.7173], ["Ir", "2b", 0.5, 0.1583, 0.3343], ["Ge", "2a", 0, 0.3338, 0.3545], ["Ge", "2b", 0.5, 0.1614, 0.7001]], "relaxed_in": "r²SCAN", "starting_structure": "a guess, made by putting other elements into another crystal's structure, and relaxing or resizing it with learned potentials"}, "ground_state": {"method": "r²SCAN", "program": "our DFT code", "energy_above_hull_meV_per_atom": 49, "magnetic_order": "none"}, "run_times": {"this_property": ["Our DFT code, r²SCAN single point with Bader charges (12 atoms, 350 k-points): 84 s on 4 vCPUs (AMD EPYC)."]}}